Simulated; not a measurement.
{"formula": "Ba4LaPt3O12", "space_group": "C2/m", "property": "magnetic ground state among collinear orders", "method": {"name": "r²SCAN", "program": "dft", "known_error": "On oxides and halides that come out as metals without a U in our tests, it told rightly whether a magnet has a net moment or is an antiferromagnet in 25 of 44, and gave moments to 32 of 38 that have no magnetic order. Its competing phases and elements may have used one too. Put on one zero, their energies agreed within 0.13 meV per atom in nine of ten, but about one magnetic run in fifty ended in another state."}, "notes": ["The moments are spins alone, and a site's is that within a sphere whose radius is about 0.4 of its atom's shortest bond.", "A label such as Pt1 counts that element's sites, in the structure's order.", "The values with spin–orbit coupling rest on a further run, with no atom moved and the spins started along c. All the others leave it out.", "Without a U, r²SCAN can turn an insulating oxide or halide with moments into a metal.", "r²SCAN can give a metal moments that are too large, or that the real one lacks, and can choose the wrong order."], "caution": "Some of these results are doubtful; see the notes after them.", "values": {"magnetic_order": "ferromagnetic", "kind_of_order_is_decided_in_this_method": false, "net_moment_μB_per_formula_unit": 0.97, "magnetisation_T": 0.036, "site_moments_μB": {"Pt1": 0.07, "Pt2": 0.13, "O1": 0.06, "O2": 0.04, "O3": 0.04, "O4": 0.03}, "spin_polarisation_at_fermi_level_percent": -69, "with_spin_orbit": {"net_spin_moment_μB_per_formula_unit": 0.59}, "without_it_on_the_same_k_points": {"net_spin_moment_μB_per_formula_unit": 0.96}, "list_of_orders": [{"order": "parallel spins", "energy_meV_per_magnetic_atom": 0}, {"order": "no moments", "energy_meV_per_magnetic_atom": 4.9}]}, "structure": {"cell": {"a": 10.289, "b": 5.899, "c": 11.333, "beta": 113.87}, "sites": [["Ba", "4i", 0.1325, 0, 0.3771], ["Ba", "4i", 0.2673, 0, 0.8532], ["La", "2a", 0, 0, 0], ["Pt", "2d", 0, 0.5, 0.5], ["Pt", "4i", 0.4392, 0, 0.2399], ["O", "4i", 0.2497, 0, 0.0961], ["O", "4i", 0.3737, 0, 0.598], ["O", "8j", 0.0026, 0.2626, 0.1536], ["O", "8j", 0.1094, 0.2786, 0.6439]], "relaxed_in": "r²SCAN", "starting_structure": "a guess, made by putting other elements into another crystal's structure, and relaxing or resizing it with learned potentials"}, "ground_state": {"method": "r²SCAN", "program": "dft", "energy_above_hull_meV_per_atom": 6}, "notes_on_the_results": {"notes": ["By their coarse meshes of k-points, the list's energies can be several meV off.", "The polarisation is averaged over about 0.1 eV, and is negative since it favours the minority spin.", "The magnetic order is undecided, since a rougher run with opposed spins, which are slight within the atomic spheres, ended near or below parallel spins and wasn't followed up. The values are for the lowest of the other states.", "No state is clearly lower than this one, of those found from seven collinear starts. The list's distances and energies, per Pt, are from rougher runs with fewer k-points, on the structure relaxed from parallel spins. With the full k-points, and relaxed only where that promised a gain, the best other state lies 4.2 meV per Pt higher. One rougher run, whose opposed spins are slight within the atomic spheres, ended 1.9 meV per Pt above parallel spins, and isn't counted among the other states. So their lead may be smaller.", "The ground state's Fermi level lies about 0.2 eV below a gap of about 2.3 eV, with 1 hole between them for every 20 atoms. A functional without exact exchange, or a high symmetry, can spread out a carrier that the real crystal traps. The majority spin has a gap of 2.54 eV, with the Fermi level within 0.05 eV of its lower edge."]}}